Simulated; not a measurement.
{"material": "P4mm PbTiO₃(100) on P6₃/mmc Al₅C₃N(0001)", "family": "junctions of semiconductors and insulators", "design": {"substrate": "Al5C3N", "film": "PbTiO3", "fit": 1}, "method": "One abrupt interface between two stoichiometric slabs in vacuum, at 0 K, with the film strained to the substrate. Indices are on the axes of each space group's standard setting. Each crystal was relaxed beforehand in r²SCAN+rVV10 in VASP. The learned potential PET-MAD ranked its faces and endings, and with D3 chose the arrangement, and but for magnetic metals and some other magnets set the film's thinning and inner displacements and each slab's far face, which DFT holds as they are. r²SCAN+rVV10 in our DFT code (PAW, 480 eV, dipole correction) relaxed up to 6 Å on each side of the interface, and the same atoms of each slab alone, for up to three pairs of endings. The values are those of the pair with the highest work of separation less the cost of its two cuts, which is the potential's less what the bare slabs gain in DFT. Band edges are those of the unstrained bulk crystals in HSE06, plus any spin–orbit shift from r²SCAN in VASP, lined up by the atoms' potentials in each slab's middle, and followed to the interface along any field there.", "check_against_measurements": {"summary": "The valence offsets were compared with published measurements on 103 pairs, whatever face was measured, and the conduction offsets on 40, many of them derived from measured gaps. They were 0.91 and 0.93 eV off (root mean square). Half of the valence offsets were within 0.38 eV, but 19 missed by over 1 eV, and the worst by 3.9 eV. Sorted afterwards, those with a face that is said to be made neutral by a partly filled plane, or with a warning of a field, did no better than predicting no change, and those with a gap of over 6 eV were about 1.2 eV off. The work and the dipole are unchecked. About a fifth of the library was added after this comparison: most of its magnets, ordered alloys and semimetals, every crystal of over 24 atoms, and those with Pr, Nd or a noble gas.", "properties": {"valence offset": {"bar": "missed, with a mean error in a change of 0.92 eV, against a bar of 0.35 and 1.76 for predicting no change", "least_change_taken_as_resolved": "0.95 eV"}, "conduction offset": {"bar": "missed, with a mean error in a change of 0.70 eV, against a bar of 0.35 and 1.42 for predicting no change", "least_change_taken_as_resolved": "0.95 eV"}}}, "warnings": ["Nothing tests how far the two crystals would react in time, or whether this interface could be grown. Other faces, endings or oxygen contents can give very different values."], "caution": "Some of these results are doubtful; see the notes after them.", "substrate": {"formula": "Al5C3N", "space_group": "P6_3/mmc", "lattice_lengths_A": [3.322, 3.322, 20.757], "face": "(0001)", "cells_in_the_ending": 1, "outer_planes_before_relaxing": "AlC, Al at 2.2 Å", "on_the_relaxed_bare_face": "each element's outermost atom lies at a depth of 0.0 Å for Al, 0.2 Å for C and 8.4 Å for N", "hse06_gap_eV": 2.3, "r2scan_rvv10_gap_without_spin_orbit_coupling_eV": 1.8, "spin_orbit_coupling_included": false, "bare_ionisation_energy_eV": 4.83, "bare_electron_affinity_eV": 2.53}, "film": {"formula": "PbTiO3", "space_group": "P4mm", "lattice_lengths_A": [3.895, 3.895, 4.133], "face": "(100)", "cells_in_the_ending": 1, "outer_planes_before_relaxing": "TiO₂, PbO at 1.9 Å", "on_the_relaxed_bare_face": "each element's outermost atom lies at a depth of 0.0 Å for O, 0.1 Å for Ti and 1.8 Å for Pb", "note": "The lattice lengths are the unstrained crystal's, and the bare levels the strained film's.", "hse06_gap_eV": 2.86, "r2scan_rvv10_gap_without_spin_orbit_coupling_eV": 2.0, "spin_orbit_coupling_included": true, "bare_ionisation_energy_eV": 6.12, "bare_electron_affinity_eV": 3.26}, "fit": "3 cells of PbTiO₃(100) on 5 of Al₅C₃N(0001), with [011] along [1-100], in 47.8 Å² and 165 atoms; the film is strained by +3.0% and −4.0% in the plane and +0.3% along its normal", "values": {"valence_offset_eV": -1.41, "conduction_offset_eV": -0.85, "work_of_separation_J_per_m2": 1.77, "shortest_distance_across_A": 1.89, "interface_dipole_eV": -0.12, "alignment": "staggered (type II), with the lower conduction edge in PbTiO₃ and the higher valence edge in Al₅C₃N"}, "standard_errors": {}, "definitions": {"valence_offset_eV": "The film's valence edge less the substrate's.", "conduction_offset_eV": "The film's conduction edge less the substrate's.", "work_of_separation_J_per_m2": "The energy to part the interface into two relaxed slabs, with the film still strained.", "shortest_distance_across_A": "The shortest distance between an atom of the substrate and one of the film.", "interface_dipole_eV": "How far joining raises the film's levels against the substrate's, from where a common vacuum level puts them."}, "search": ["the learned potential PET-MAD, with D3's dispersion, relaxed 64 placings of 4 pairs of endings, and has a work of separation of 1.75 J/m² for this one", "Al₅C₃N ends, before relaxing and in one cell of its face, in AlC, Al at 2.2 Å", "PbTiO₃ ends, before relaxing and in one cell of its face, in TiO₂, PbO at 1.9 Å"], "other_endings": ["in the same DFT with Al₅C₃N ending in AlN, AlC at 2.1 Å, which ranks 0.39 J/m² behind: valence offset −1.67 eV, conduction offset −1.11 eV, dipole −0.82 eV and work of separation 1.38 J/m², with a bare ionisation energy of 5.27 eV for Al₅C₃N and O–Al nearest across (its joined cell's furthest atom, of O, moved 0.54 Å; less sure, for the start of a reaction or of mixing and a slab that may have changed form)", "in the same DFT with PbTiO₃ ending in PbO, TiO₂ at 1.9 Å, which ranks 0.94 J/m² behind: valence offset −1.14 eV, conduction offset −0.58 eV, dipole −0.79 eV and work of separation 0.84 J/m², with a bare ionisation energy of 5.18 eV for PbTiO₃ and O–Al nearest across (its joined cell's furthest atom, of Al, moved 0.38 Å; less sure, for a slab that may have changed form)"], "bonding": "shortest distance across 1.89 Å (O–Al, the film's atom first); contacts within 1.17 times their covalent radii and 0.7 Å of both atoms' shortest: O–Al 10.5 per nm² at 1.89–2.00 Å, Ti–C 6.3 per nm² at 2.17–2.37 Å", "structure": {"cell_A": [[0.0, 5.754, 0.0], [-8.306, -2.877, 0.0], [0.0, 0.0, 51.84]], "symbols": "Al N Al C Al C Al C Al Al N Al C Al C Al C Al Al N Al C Al C Al C Al Al N Al C Al C Al C Al Al N Al C Al C Al C Al Al N Al C Al C Al C Al Al N Al C Al C Al C Al Al N Al C Al C Al C Al Al N Al C Al C Al C Al Al N Al C Al C Al C Al Pb O Ti O O Pb O Ti O O Pb O Ti O O Pb O Ti O O Pb O Ti O O Pb O Ti O O Pb O Ti O O Pb O Ti O O Pb O Ti O O Pb O Ti O O Pb O Ti O O Pb O Ti O O Pb O Ti O O Pb O Ti O O Pb O Ti O O", "substrate_atoms": 90, "positions_from_the_learned_potential_A": [[-4.98, 0.96, 6.85], [-6.64, -0.0, 6.71], [-6.64, -0.0, 8.74], [-4.98, 0.96, 9.06], [-4.98, 0.96, 10.97], [-6.64, -0.0, 11.96], [-6.64, 1.92, 12.95], [-6.64, 1.92, 14.87], [-6.64, -0.0, 15.16], [-6.64, 1.92, 17.15], [-6.64, -0.0, 17.15], [-6.64, -0.0, 19.14], [-6.64, 1.92, 19.43], [-6.67, 1.89, 21.32], [-6.67, 0.01, 22.26], [-4.97, 0.94, 23.2], [-4.93, 0.91, 25.05], [-6.43, -0.14, 25.55], [-1.66, 0.96, 6.85], [-3.32, -0.0, 6.71], [-3.32, -0.0, 8.74], [-1.66, 0.96, 9.06], [-1.66, 0.96, 10.97], [-3.32, -0.0, 11.96], [-3.32, 1.92, 12.95], [-3.32, 1.92, 14.87], [-3.32, -0.0, 15.16], [-3.32, 1.92, 17.15], [-3.32, -0.0, 17.15], [-3.32, -0.0, 19.14], [-3.32, 1.92, 19.43], [-3.29, 1.94, 21.36], [-3.3, -0.02, 22.35], [-1.69, 0.98, 23.42], [-1.69, 1.0, 25.41], [-3.39, -0.0, 25.66], [-3.32, 3.83, 6.85], [-4.98, 2.87, 6.71], [-4.98, 2.87, 8.74], [-3.32, 3.83, 9.06], [-3.32, 3.84, 10.97], [-4.98, 2.88, 11.96], [-4.98, -0.96, 12.95], [-4.98, -0.96, 14.87], [-4.98, 2.88, 15.16], [-4.98, -0.96, 17.15], [-4.98, 2.88, 17.15], [-4.98, 2.88, 19.14], [-4.98, -0.96, 19.43], [-4.93, -0.99, 21.33], [-4.96, 2.88, 22.28], [-3.38, 3.81, 23.45], [-3.41, 3.78, 25.46], [-5.21, 2.72, 25.52], [-6.64, -1.92, 6.85], [-8.3, 2.87, 6.71], [-8.3, 2.87, 8.74], [-6.64, -1.92, 9.06], [-6.64, -1.92, 10.97], [0.0, 0.0, 11.96], [-0.0, 1.92, 12.95], [-0.0, 1.92, 14.87], [0.0, 0.0, 15.16], [-0.0, 1.92, 17.15], [0.0, 0.0, 17.15], [0.0, 0.0, 19.14], [-0.0, 1.92, 19.43], [-0.04, 1.94, 21.35], [-0.04, -0.01, 22.34], [-6.66, -1.91, 23.18], [-6.68, -1.92, 25.01], [-8.25, -2.76, 25.64], [-8.3, 0.96, 6.85], [-1.66, 2.87, 6.71], [-1.66, 2.87, 8.74], [-8.3, 0.96, 9.06], [-8.31, 0.96, 10.97], [-1.66, 2.88, 11.96], [-1.66, 4.8, 12.95], [-1.66, 4.8, 14.87], [-1.66, 2.88, 15.16], [-1.66, 4.8, 17.15], [-1.66, 2.88, 17.15], [-1.66, 2.88, 19.14], [-1.66, 4.8, 19.43], [-1.67, 4.81, 21.38], [-1.66, 2.88, 22.44], [-8.24, 0.98, 23.4], [-8.17, 1.0, 25.37], [-1.6, 2.96, 25.73], [-4.56, 0.61, 45.1], [-4.54, 4.12, 45.13], [-4.56, 3.82, 43.29], [-5.87, -0.22, 43.25], [-3.2, -0.22, 43.27], [-4.63, 0.78, 41.24], [-4.5, 4.12, 41.27], [-4.62, 3.86, 39.33], [-5.84, -0.23, 39.32], [-3.11, -0.27, 39.33], [-4.71, 0.85, 37.38], [-4.46, 4.09, 37.38], [-4.62, 3.86, 35.42], [-5.84, -0.23, 35.42], [-3.11, -0.27, 35.42], [-4.71, 0.85, 33.47], [-4.46, 4.09, 33.47], [-4.61, 3.88, 31.52], [-5.91, -0.24, 31.54], [-3.11, -0.3, 31.53], [-4.85, 0.87, 29.3], [-4.56, -1.56, 29.56], [-4.16, 3.76, 27.7], [-6.3, -0.09, 27.44], [-3.25, -0.17, 27.57], [-1.79, 3.49, 45.1], [-1.77, 1.24, 45.13], [-1.79, 0.94, 43.29], [-3.1, 2.66, 43.25], [-0.43, 2.65, 43.27], [-1.87, 3.66, 41.24], [-1.73, 1.24, 41.27], [-1.85, 0.98, 39.33], [-3.07, 2.65, 39.32], [-0.34, 2.61, 39.33], [-1.94, 3.72, 37.38], [-1.69, 1.22, 37.38], [-1.85, 0.98, 35.42], [-3.07, 2.65, 35.42], [-0.34, 2.61, 35.42], [-1.94, 3.72, 33.47], [-1.69, 1.22, 33.47], [-1.82, 0.94, 31.54], [-3.12, 2.62, 31.47], [-0.38, 2.65, 31.49], [-1.81, 3.8, 29.87], [-1.55, 0.99, 29.61], [-1.79, 1.0, 27.72], [-3.14, 2.39, 28.14], [-0.86, 2.75, 27.57], [-7.33, -2.26, 45.1], [-7.31, 1.24, 45.13], [-7.33, 0.94, 43.29], [-0.33, 5.54, 43.25], [-5.97, 2.65, 43.27], [-7.4, -2.1, 41.24], [-7.27, 1.24, 41.27], [-7.39, 0.98, 39.33], [-0.3, 5.53, 39.32], [-5.88, 2.61, 39.33], [-7.47, -2.03, 37.38], [-7.23, 1.22, 37.38], [-7.39, 0.98, 35.42], [-0.3, 5.53, 35.42], [-5.88, 2.61, 35.42], [-7.47, -2.03, 33.47], [-7.23, 1.22, 33.47], [-7.33, 0.99, 31.54], [-0.33, 5.5, 31.62], [-5.91, 2.63, 31.48], [-7.29, -2.04, 29.52], [-7.39, 1.31, 29.52], [-7.75, 1.01, 27.51], [-0.14, -0.01, 27.52], [-5.62, 2.76, 27.38]], "relaxed_positions_A": [[-4.98, 0.96, 6.85], [-6.64, -0.0, 6.71], [-6.64, -0.0, 8.74], [-4.98, 0.96, 9.06], [-4.98, 0.96, 10.97], [-6.64, 0.0, 11.96], [-6.64, 1.92, 12.95], [-6.64, 1.92, 14.87], [-6.64, 0.0, 15.16], [-6.64, 1.92, 17.15], [-6.64, 0.0, 17.15], [-6.64, 0.0, 19.14], [-6.64, 1.92, 19.43], [-6.68, 1.88, 21.33], [-6.67, 0.02, 22.28], [-4.97, 0.94, 23.22], [-4.93, 0.92, 25.07], [-6.42, -0.14, 25.58], [-1.66, 0.96, 6.85], [-3.32, -0.0, 6.71], [-3.32, -0.0, 8.74], [-1.66, 0.96, 9.06], [-1.66, 0.96, 10.97], [-3.32, 0.0, 11.96], [-3.32, 1.92, 12.95], [-3.32, 1.92, 14.87], [-3.32, 0.0, 15.16], [-3.32, 1.92, 17.15], [-3.32, 0.0, 17.15], [-3.32, 0.0, 19.14], [-3.32, 1.92, 19.43], [-3.3, 1.95, 21.35], [-3.29, -0.02, 22.36], [-1.68, 0.97, 23.43], [-1.7, 1.0, 25.44], [-3.41, 0.01, 25.7], [-3.32, 3.83, 6.85], [-4.98, 2.87, 6.71], [-4.98, 2.87, 8.74], [-3.32, 3.83, 9.06], [-3.32, 3.84, 10.97], [-4.98, 2.88, 11.96], [-4.98, -0.96, 12.95], [-4.98, -0.96, 14.87], [-4.98, 2.88, 15.16], [-4.98, -0.96, 17.15], [-4.98, 2.88, 17.15], [-4.98, 2.88, 19.14], [-4.98, -0.96, 19.43], [-4.93, -0.99, 21.33], [-4.96, 2.89, 22.29], [-3.37, 3.81, 23.46], [-3.42, 3.78, 25.48], [-5.22, 2.72, 25.56], [-6.64, -1.92, 6.85], [-8.3, 2.87, 6.71], [-8.3, 2.87, 8.74], [-6.64, -1.92, 9.06], [-6.64, -1.92, 10.97], [0.0, 0.0, 11.96], [0.0, 1.92, 12.95], [0.0, 1.92, 14.87], [0.0, 0.0, 15.16], [0.0, 1.92, 17.15], [0.0, 0.0, 17.15], [0.0, 0.0, 19.14], [0.0, 1.92, 19.43], [-0.04, 1.94, 21.35], [-0.04, -0.01, 22.34], [-6.67, -1.91, 23.2], [-6.69, -1.92, 25.03], [-8.25, -2.75, 25.67], [-8.3, 0.96, 6.85], [-1.66, 2.87, 6.71], [-1.66, 2.87, 8.74], [-8.3, 0.96, 9.06], [-8.31, 0.96, 10.97], [-1.66, 2.88, 11.96], [-1.66, 4.8, 12.95], [-1.66, 4.8, 14.87], [-1.66, 2.88, 15.16], [-1.66, 4.8, 17.15], [-1.66, 2.88, 17.15], [-1.66, 2.88, 19.14], [-1.66, 4.8, 19.43], [-1.67, 4.81, 21.37], [-1.66, 2.88, 22.46], [-8.24, 0.98, 23.4], [-8.16, 1.01, 25.4], [-1.6, 2.97, 25.77], [-4.55, 0.61, 45.14], [-4.52, 4.11, 45.17], [-4.54, 3.81, 43.33], [-5.85, -0.22, 43.29], [-3.18, -0.23, 43.31], [-4.62, 0.77, 41.28], [-4.49, 4.11, 41.31], [-4.61, 3.85, 39.37], [-5.82, -0.23, 39.36], [-3.09, -0.28, 39.37], [-4.69, 0.84, 37.42], [-4.44, 4.09, 37.42], [-4.61, 3.85, 35.46], [-5.82, -0.23, 35.46], [-3.09, -0.28, 35.46], [-4.69, 0.84, 33.51], [-4.44, 4.09, 33.51], [-4.59, 3.86, 31.54], [-5.89, -0.24, 31.58], [-3.1, -0.31, 31.57], [-4.84, 0.87, 29.32], [-4.54, -1.57, 29.6], [-4.13, 3.75, 27.73], [-6.3, -0.08, 27.47], [-3.26, -0.18, 27.61], [-1.78, 3.48, 45.14], [-1.75, 1.23, 45.17], [-1.78, 0.94, 43.33], [-3.08, 2.66, 43.29], [-0.41, 2.65, 43.31], [-1.85, 3.65, 41.28], [-1.72, 1.23, 41.31], [-1.84, 0.97, 39.37], [-3.05, 2.64, 39.36], [-0.32, 2.6, 39.37], [-1.92, 3.72, 37.42], [-1.68, 1.21, 37.42], [-1.84, 0.97, 35.46], [-3.05, 2.64, 35.46], [-0.32, 2.6, 35.46], [-1.92, 3.72, 33.51], [-1.68, 1.21, 33.51], [-1.79, 0.92, 31.56], [-3.11, 2.62, 31.51], [-0.37, 2.64, 31.53], [-1.78, 3.8, 29.9], [-1.53, 0.97, 29.65], [-1.78, 1.0, 27.74], [-3.13, 2.37, 28.17], [-0.86, 2.74, 27.61], [-7.31, -2.27, 45.14], [-7.29, 1.23, 45.17], [-7.31, 0.94, 43.33], [-0.32, 5.53, 43.29], [-5.95, 2.65, 43.31], [-7.39, -2.1, 41.28], [-7.25, 1.23, 41.31], [-7.38, 0.97, 39.37], [-0.29, 5.52, 39.36], [-5.86, 2.6, 39.37], [-7.46, -2.04, 37.42], [-7.21, 1.21, 37.42], [-7.38, 0.97, 35.46], [-0.29, 5.52, 35.46], [-5.86, 2.6, 35.46], [-7.46, -2.04, 33.51], [-7.21, 1.21, 33.51], [-7.31, 0.98, 31.56], [-0.33, 5.48, 31.67], [-5.91, 2.63, 31.52], [-7.27, -2.04, 29.55], [-7.39, 1.29, 29.56], [-7.76, 1.0, 27.53], [-0.14, -0.02, 27.55], [-5.61, 2.77, 27.42]], "largest_force_eV_per_A": 0.029}, "notes_on_the_results": {"warnings": ["The crystals have begun to react or mix, and the values include that. These atoms have lost at least half of their shortest bonds to their own crystal, and are bonded to the other: 1 O of PbTiO₃ (from Ti to Al).", "In the joined cell, through much of the slab of PbTiO₃, some distances between neighbours have changed by about 0.3 Å beyond any strain, so it may no longer have the structure that is named."]}, "run_times": ["structure search with the learned potential PET-MAD and D3 (165 atoms): 369 s on 16 vCPUs (Intel Xeon).", "r²SCAN+rVV10 potentials and edges of a bulk crystal in our DFT code, 2 runs (5 to 18 atoms): 4 to 10 s each on 16 vCPUs (AMD EPYC).", "HSE06 band edges of a bulk crystal in our DFT code, 2 runs (5 to 18 atoms): 8 to 10 s each on 16 vCPUs (AMD EPYC).", "r²SCAN+rVV10 relaxation of a slab in our DFT code, 7 runs (75 to 165 atoms): 34 to 509 s each on 16 vCPUs (AMD EPYC, Intel Xeon).", "r²SCAN+rVV10 single point of a slab in our DFT code, 7 runs (75 to 165 atoms): 28 to 171 s each on 16 vCPUs (AMD EPYC, Intel Xeon)."]}